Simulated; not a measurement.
{"subject": "Segregation of Al to the (21-31) twin boundary of Ru (hcp)", "series": ["Guests at the (21-31) twin boundary of Ru (hcp), in which the guest changes", "Al at the grain boundaries of Ru (hcp), in which the boundary changes", "Al at the (21-31) twin boundary of hcp metals, in which the host changes"], "method": "Plane-wave PAW r²SCAN, at a cutoff of 450 eV, with no spin–orbit coupling, zero-point energy or entropy. The periodic cell has 168 sites and one guest for every 0.93 nm² of the boundary, 8.9 Å from its images. Its size is fixed, and its second boundary, whose atoms are held, is 12.4 Å away. The learned potential PET-MAD proposed forms at the boundary from 31 starts. r²SCAN relaxed 7 of those forms, mostly the likeliest to be lowest. The perfect crystal, in a cell of 96 sites, was searched likewise. The starts had the guest both on sites and in holes, and an atom that it replaces goes to the perfect crystal. A guest beside a vacancy wasn't tried, and a large one may lie lower there. Relaxations ran to 0.015 eV/Å, looser than the program's default, on 4 k-points with a Gaussian smearing of 0.25 eV. Each energy is a single point on 25 k-points, at a smearing of 0.15 eV, with a search for lower electronic states, extrapolated to no smearing. In those the program solves a few k-points and interpolates to the rest, which isn't its default, and the search's trials take a coarser mesh. The other cells' meshes are about as dense. The other methods are such single points on r²SCAN's lowest structures, scaled to their own volume of Ru: PBEsol (360 eV, lengths × 0.9954) and RPBE (360 eV, lengths × 1.0116). Neighbours are an element's atoms up to 1.25 times as far as its nearest. A segregation energy is a form's energy less that of the guest's lowest form in the perfect crystal, so a negative one means that the boundary binds it. Whether the guest would dissolve or precipitate isn't tested.", "known_errors": "In our tests on 14 cases in metals, twice the area moved the lowest segregation energy by 0.04 eV on average (6% of the mean size, and at most 0.20 eV), and the change in the work of separation by 0.05 eV on average (5% of the mean size, and at most 0.39 eV). Harder searches on other potentials found a form over 0.05 eV lower, in the bulk or at the boundary, in none of 40 random cases, and on the faces in 1 of 40.", "lab_check": "This sort missed its lab check, of segregation energies in metals. Differences between guests' enthalpies in one metal were off by 0.43 eV, or 139% of their measured size. The median of three of our higher-energy boundaries stood for a polycrystal. Ours is the lowest site's energy at 0 K, while a measurement is made hot, and averages over many sites.", "clean_boundary": {"method": "r²SCAN", "crystal": "hcp", "disorientation_deg": 31.92, "energy_J_m2": 1.965, "excess_volume_A": 0.3, "work_of_separation_J_m2": 5.08, "roomiest_hole_radius_A": 2.09, "roomiest_hole_radius_in_the_bulk_A": 1.89, "repeat_in_coincidence_cells": 1, "found_by": "A search of 1,665 trials on interatomic potentials, ranked by the learned PET-MAD, varied the grains' slide, the boundary's number of atoms and its repeat, at the crystal's composition. r²SCAN relaxed the lowest candidates, and this is the lowest of those that ended soundly, or the simplest that ties with it."}, "in_the_perfect_crystal": [{"form": "in place of Ru", "r²SCAN": {"site_without_the_guest": {"neighbours": "12 Ru at a mean 2.67 Å", "Voronoi_volume_A3": 13.5}, "guest_to_neighbours_A": {"Ru": [2.67, 2.67, 2.67, 2.67, 2.67, 2.67, 2.72, 2.72, 2.72, 2.72, 2.72, 2.72]}, "guest_Voronoi_volume_A3": 13.8, "largest_move_of_the_host_A": 0.03, "guest_Bader_charge_e": 2.05}}], "at_the_boundary": [{"form": "in place of Ru, 0.9 Å from the plane", "such_places_per_nm2": 3.21, "r²SCAN": {"site_without_the_guest": {"neighbours": "10 Ru at a mean 2.63 Å", "Voronoi_volume_A3": 14.2}, "guest_to_neighbours_A": {"Ru": [2.43, 2.54, 2.57, 2.59, 2.63, 2.63, 2.64, 2.75, 2.76, 2.79]}, "guest_Voronoi_volume_A3": 14.1, "largest_move_of_the_host_A": 0.05, "guest_Bader_charge_e": 2.0}}, {"form": "in place of Ru, 1.3 Å from the plane", "such_places_per_nm2": 3.21, "r²SCAN": {"site_without_the_guest": {"neighbours": "10 Ru at a mean 2.61 Å", "Voronoi_volume_A3": 13.8}, "guest_to_neighbours_A": {"Ru": [2.4, 2.51, 2.58, 2.58, 2.6, 2.63, 2.64, 2.65, 2.66, 2.88]}, "guest_Voronoi_volume_A3": 13.7, "largest_move_of_the_host_A": 0.14, "guest_Bader_charge_e": 2.05}}, {"form": "in place of Ru, 0.2 Å from the plane", "such_places_per_nm2": 3.21, "r²SCAN": {"site_without_the_guest": {"neighbours": "12 Ru at a mean 2.76 Å", "Voronoi_volume_A3": 14.9}, "guest_to_neighbours_A": {"Ru": [2.59, 2.6, 2.6, 2.74, 2.78, 2.78, 2.8, 2.81, 2.83, 2.84, 2.92, 2.95]}, "guest_Voronoi_volume_A3": 15.1, "largest_move_of_the_host_A": 0.06, "guest_Bader_charge_e": 1.84}}, {"form": "in place of Ru, 2.2 Å from the plane", "such_places_per_nm2": 3.21, "r²SCAN": {"site_without_the_guest": {"neighbours": "12 Ru at a mean 2.71 Å", "Voronoi_volume_A3": 14.2}, "guest_to_neighbours_A": {"Ru": [2.59, 2.6, 2.65, 2.66, 2.69, 2.74, 2.74, 2.77, 2.78, 2.79, 2.79, 3.0]}, "guest_Voronoi_volume_A3": 14.5, "largest_move_of_the_host_A": 0.08, "guest_Bader_charge_e": 1.99}}, {"form": "in place of Ru, 0.6 Å from the plane", "such_places_per_nm2": 3.21, "r²SCAN": {"site_without_the_guest": {"neighbours": "10 Ru at a mean 2.65 Å", "Voronoi_volume_A3": 14.7}, "guest_to_neighbours_A": {"Ru": [2.47, 2.61, 2.62, 2.63, 2.64, 2.67, 2.68, 2.74, 2.79, 2.81]}, "guest_Voronoi_volume_A3": 14.9, "largest_move_of_the_host_A": 0.06, "guest_Bader_charge_e": 1.97}}, {"form": "in place of Ru, 0.6 Å from the plane (the roomiest site)", "such_places_per_nm2": 3.21, "r²SCAN": {"site_without_the_guest": {"neighbours": "10 Ru at a mean 2.72 Å", "Voronoi_volume_A3": 15.6}, "guest_to_neighbours_A": {"Ru": [2.53, 2.55, 2.66, 2.67, 2.72, 2.76, 2.8, 2.82, 2.89, 2.97]}, "guest_Voronoi_volume_A3": 15.9, "largest_move_of_the_host_A": 0.15, "guest_Bader_charge_e": 1.86}}, {"form": "in place of Ru, 3.1 Å from the plane (the tightest site)", "such_places_per_nm2": 3.21, "r²SCAN": {"site_without_the_guest": {"neighbours": "12 Ru at a mean 2.65 Å", "Voronoi_volume_A3": 13.2}, "guest_to_neighbours_A": {"Ru": [2.59, 2.59, 2.61, 2.61, 2.64, 2.67, 2.68, 2.69, 2.72, 2.72, 2.73, 2.74]}, "guest_Voronoi_volume_A3": 13.4, "largest_move_of_the_host_A": 0.05, "guest_Bader_charge_e": 2.08}}], "cohesion": {"method": "The cell is parted at the weakest cut that was found for the clean boundary (others may be as weak) by 13 Å of vacuum, with a dipole correction, and relaxed. The change in the work of separation is the guest's energy on the faces less that in its lowest form at the boundary (Rice and Wang's measure), so a positive one strengthens it and a negative one embrittles it. This is ideal brittle parting, with no plasticity, and it matters only as far as the guest gathers there. r²SCAN relaxed 3 of the potential's forms on the faces.", "lab_check": "This sort passed its lab check, of the sign of a guest's effect on cohesion in metals. Most of those measurements are loose, and the size of the change is unchecked.", "doubts": ["Some of these results are doubtful; see the notes after them."], "with_the_guest_in_its_lowest_form_on_or_just_under_either_face": {"form": "in place of Ru, in the outermost plane of a face", "r²SCAN": {"site_without_the_guest": {"neighbours": "7 Ru at a mean 2.62 Å"}, "guest_to_neighbours_A": {"Ru": [2.56, 2.63, 2.64, 2.64, 2.64, 2.67, 2.7]}, "largest_move_of_the_host_A": 0.09, "guest_Bader_charge_e": 1.52, "change_in_work_function_eV": -0.01, "segregation_energy_eV": -1.47}, "change_in_work_of_separation_eV_per_guest": {"r²SCAN": -0.88, "PBEsol": -0.95, "RPBE": -0.74}, "at_this_coverage": {"r²SCAN": {"J_m2": -0.15, "percent_of_the_clean_work": -3.0}}, "agreement": "The methods agree on the sign. In r²SCAN, PBEsol and RPBE it lowers the work of separation of the boundary. They span 0.21 eV, or 22% of the largest."}, "with_the_guest_left_where_that_cut_finds_it": "the same form", "notes_on_the_results": {"doubts": ["In r²SCAN, on the faces, the cell without the guest is magnetic, which may be an artefact."]}}, "structure": {"about": "The lowest form at the boundary, relaxed in r²SCAN, in Å, from the guest outwards. The boundary is normal to z.", "cell": [[8.669, 6.17, 0.0], [-6.474, 6.17, 0.0], [0.0, 0.0, 24.867]], "atoms": "Al 0.00 0.00 0.00; Ru 0.35 -0.43 -2.36; Ru 0.72 1.90 1.53; Ru -0.73 -0.25 2.45; Ru 1.07 -1.94 1.36; Ru -1.03 2.37 -0.46; Ru -2.54 0.21 0.63; Ru 2.55 0.19 0.67; Ru -1.47 -2.25 0.54; Ru 1.68 1.80 -1.26; Ru -2.20 -0.73 -1.56; Ru 2.81 -0.74 -1.60; Ru -1.82 2.13 2.23; Ru 1.80 0.04 3.13; Ru -1.49 1.25 -3.20; Ru 0.43 -3.81 -0.46; Ru 1.44 -2.77 -2.42; Ru -3.39 1.78 -1.24; Ru -1.10 -2.55 -3.09; Ru 0.03 3.39 -2.43; Ru 3.61 -2.21 0.56; Ru 1.05 1.51 -3.91; Ru 0.00 1.69 4.11; Ru 0.36 -2.08 3.96; Ru 3.24 2.14 2.24; Ru -0.39 4.26 1.37; Ru -3.25 0.04 3.13; Ru 2.17 3.94 0.55; Ru -2.16 -2.36 3.22; Ru -0.39 -4.04 2.23; Ru -4.03 -1.91 1.38; Ru 4.06 2.39 -0.45; Ru 2.19 -0.86 -4.17; Ru -0.36 -0.56 -4.85; Ru 3.57 1.23 -3.18; Ru 2.89 -2.37 3.23; Ru -4.34 1.87 1.49; Ru -1.92 -4.40 -1.26; Ru 4.32 -0.26 2.46; Ru 5.00 -0.07 -0.12; Ru -5.12 -0.08 -0.11; Ru -2.86 -0.86 -4.17; Ru -3.59 -2.78 -2.42; Ru 1.46 3.80 3.22; Ru -1.44 -0.43 4.99; Ru -4.66 -0.44 -2.38; Ru -2.90 -4.28 1.48; Ru 2.54 3.61 -3.10; Ru 3.95 -2.54 -3.08; Ru -1.07 4.10 3.97; Ru 2.52 1.99 4.83; Ru -2.52 1.99 4.83; Ru 1.07 -0.12 5.71; Ru -4.00 1.52 -3.93; Ru 1.43 5.42 -1.61; Ru 0.72 -2.98 -4.97; Ru -0.05 -4.94 -3.19; Ru 5.43 -0.45 -2.36; Ru -0.70 3.19 -4.97; Ru -1.11 -5.98 0.66; Ru 3.60 -0.43 5.00; Ru -5.78 -0.25 2.46; Ru -2.16 1.09 -5.82; Ru -1.10 -4.18 4.83; Ru -4.68 -2.07 3.97; Ru -1.79 -2.69 -5.69; Ru 2.88 1.09 -5.82; Ru -2.57 -4.65 -3.92; Ru -5.05 1.70 4.11; Ru 0.36 1.37 -6.58; Ru 5.05 1.70 4.12; Ru 2.15 -2.54 5.86; Ru 4.68 -0.56 -4.86; Ru 0.76 5.30 -4.17; Ru 1.83 3.48 -5.70; Ru 0.73 3.64 5.86; Ru -0.74 1.53 6.74; Ru 1.44 -1.05 -6.72; Ru -3.97 -0.12 5.71; Ru -0.37 -2.25 6.60; Ru -2.89 -2.53 5.86; Ru 3.26 -2.69 -5.69; Ru -4.32 -2.98 -4.98; Ru -5.41 -0.57 -4.86; Ru 6.84 0.04 3.14; Ru -1.08 -0.73 -7.43; Ru -3.60 -1.05 -6.72; Ru -0.73 -5.08 -5.82; Ru 1.79 1.82 7.45; Ru -1.80 3.92 6.61; Ru -2.17 -0.59 7.57; Ru 2.88 -0.60 7.57; Ru 4.30 1.53 6.73; Ru -4.69 1.38 -6.57; Ru -6.49 -0.43 5.00; Ru 0.68 -4.64 6.73; Ru -0.01 -3.16 -7.60; Ru 0.33 -0.30 8.26; Ru -1.44 3.02 -7.60; Ru -3.26 1.82 7.45; Ru 3.25 3.92 6.61; Ru 6.12 -0.12 5.71; Ru 0.02 5.12 -6.72; Ru 3.96 -0.73 -7.43; Ru 5.41 1.37 -6.57; Ru 2.16 0.91 -8.46; Ru -1.83 -4.35 7.45; Ru 3.61 3.01 -7.60; Ru -2.89 0.91 -8.46; Ru 1.09 3.31 -8.32; Ru 1.46 -2.68 8.51; Ru 2.52 -2.86 -8.32; Ru -2.53 -2.86 -8.32; Ru 0.04 3.49 8.51; Ru -0.37 1.20 -9.20; Ru 0.72 -1.21 -9.30; Ru 1.45 5.57 7.57; Ru -4.72 -0.30 8.26; Ru -1.44 1.39 9.33; Ru -1.05 -2.39 9.23; Ru -3.58 -2.68 8.51; Ru -6.13 -0.74 -7.44; Ru 5.38 -0.30 8.26; Ru -1.47 -5.26 -8.46; Ru 3.61 1.39 9.34; Ru -1.80 -0.91 -9.98; Ru 1.06 1.62 10.00; Ru 2.57 3.78 9.24; Ru 2.13 -0.71 10.06; Ru -4.32 -1.21 -9.30; Ru 3.99 -2.39 9.24; Ru 4.68 1.20 -9.20; Ru -0.02 -4.78 9.34; Ru -2.91 -0.71 10.06; Ru 3.25 -0.91 -9.98; Ru -5.42 1.20 -9.20; Ru -0.71 -3.31 -10.20; Ru -2.14 2.86 -10.20; Ru -0.32 -0.42 10.83; Ru -3.98 1.62 10.00; Ru 2.91 2.86 -10.20; Ru 5.77 -1.21 -9.30; Ru 1.48 0.74 -11.05; Ru -2.56 -4.55 10.00; Ru 0.38 3.12 -10.95; Ru 1.82 5.26 -9.98; Ru 0.71 5.46 10.06; Ru 1.81 -3.05 -10.95; Ru 0.82 -2.95 11.19; Ru -3.57 0.74 -11.06; Ru -0.61 3.22 11.19; Ru -3.24 -3.05 -10.95; Ru 4.73 -0.42 10.83; Ru 0.00 -1.37 -11.77; Ru -1.09 1.05 -11.87; Ru -5.37 -0.42 10.83; Ru -4.23 -2.95 11.19; Ru 2.08 2.60 11.98; Ru 3.96 1.05 -11.87; Ru -1.54 -3.57 11.98; Ru -2.97 2.60 11.98; Ru -2.47 -1.11 12.32; Ru 2.58 -1.11 12.32; Ru 6.53 0.74 -11.06; Ru 5.05 -1.37 -11.77; Ru -5.05 -1.37 -11.77; Ru 0.34 -5.12 -11.87; Ru 1.15 5.06 12.32"}, "run_times": ["relaxations with the learned potential PET-MAD, which propose the guest's sites, 3 runs (96 to 168 atoms): 134 to 205 s each on 16 vCPUs (AMD EPYC).", "r²SCAN relaxation, 3 runs (96 to 97 atoms): 79 to 445 s each on 8 vCPUs (AMD EPYC).", "r²SCAN single point, with a search for lower electronic states, in the DFT code, 2 runs (96 atoms): 659 to 691 s each on 8 vCPUs (AMD EPYC).", "PBEsol stresses of the perfect crystal, for its lattice, in the DFT code (2 atoms): 13 s on 16 vCPUs (AMD EPYC).", "PBEsol single point, with a search for lower electronic states, in the DFT code, 2 runs (96 atoms): 295 to 441 s each on 8 vCPUs (AMD EPYC).", "RPBE stresses of the perfect crystal, for its lattice, in the DFT code (2 atoms): 13 s on 16 vCPUs (AMD EPYC).", "RPBE single point, with a search for lower electronic states, in the DFT code, 2 runs (96 atoms): 255 to 530 s each on 8 vCPUs (AMD EPYC).", "r²SCAN relaxation, 9 runs (168 atoms): 267 to 867 s each on 16 vCPUs (AMD EPYC, Intel Xeon).", "r²SCAN single point, with a search for lower electronic states, in the DFT code, 8 runs (168 atoms): 1,306 to 3,597 s each on 16 vCPUs (AMD EPYC, Intel Xeon).", "PBEsol single point, with a search for lower electronic states, in the DFT code, 2 runs (168 atoms): 37 to 50 s each on one H100.", "PBEsol single point, with a search for lower electronic states, in the DFT code (168 atoms): 880 s on 16 vCPUs (AMD EPYC).", "RPBE single point, with a search for lower electronic states, in the DFT code, 2 runs (168 atoms): 27 to 96 s each on one H100.", "RPBE single point, with a search for lower electronic states, in the DFT code (168 atoms): 891 s on 16 vCPUs (AMD EPYC).", "r²SCAN relaxation, 2 runs (168 atoms): 35 to 38 s each on one H200.", "r²SCAN relaxation, 6 runs (168 to 169 atoms): 36 to 144 s each on one H100.", "r²SCAN single point, with a search for lower electronic states, in the DFT code, 2 runs (168 atoms): 192 to 239 s each on one H200.", "r²SCAN single point, with a search for lower electronic states, in the DFT code, 4 runs (168 atoms): 218 to 308 s each on one H100.", "PBEsol single point, with a search for lower electronic states, in the DFT code (168 atoms): 38 s on one H200.", "RPBE single point, with a search for lower electronic states, in the DFT code (168 atoms): 48 s on one H200."]}